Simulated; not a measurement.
{"formula": "Sr2Ni7P4", "space_group": "Pmn2_1", "property": "plasma frequency and Fermi velocity", "method": {"name": "r²SCAN", "program": "The DFT code and BoltzTraP2 26.3.1", "known_error": "In our tests on 28 metals, its plasma frequencies missed the measured ones by 13% in the median and were mostly too high, most of all in the magnets Fe and FeSn, at 1.7 and 2.6 times the measured."}, "notes": ["BoltzTraP2 interpolated the bands from 1722 irreducible k-points. The sums over the Fermi surface are at 300 K, without spin–orbit coupling. The plasma frequency is Drude's, unscreened. All electrons are taken to have one mean free path λ, which isn't calculated. Correlations that make electrons heavier are left out."], "values": {"plasma_frequency_eV": 1.9, "rms_fermi_velocity_1e5_m_per_s": 1.85, "resistivity_times_mean_free_path_1e-16_ohm_m2": 27.5, "lowest_plasma_frequency_eV": 1.35, "highest_plasma_frequency_eV": 2.58, "resistivity_times_mean_free_path_along_best_axis_1e-16_ohm_m2": 16.6, "resistivity_times_mean_free_path_along_worst_axis_1e-16_ohm_m2": 48.0}, "structure": {"cell": {"a": 3.689, "b": 9.318, "c": 11.072}, "sites": [["Sr", "2a", 0, 0.0796, 0], ["Sr", "2a", 0, 0.4081, 0.1868], ["Ni", "2a", 0, 0.0981, 0.687], ["Ni", "2a", 0, 0.1814, 0.4181], ["Ni", "2a", 0, 0.4248, 0.4981], ["Ni", "2a", 0, 0.4257, 0.8776], ["Ni", "2a", 0, 0.7486, 0.0782], ["Ni", "2a", 0, 0.7574, 0.2956], ["Ni", "2a", 0, 0.8622, 0.7768], ["P", "2a", 0, 0.0052, 0.2767], ["P", "2a", 0, 0.3292, 0.6863], ["P", "2a", 0, 0.6584, 0.4737], ["P", "2a", 0, 0.6722, 0.8951]], "relaxed_in": "r²SCAN", "starting_structure": "a guess, made by putting other elements into another crystal's structure, and relaxing or resizing it with learned potentials"}, "ground_state": {"method": "r²SCAN", "program": "dft", "energy_above_hull_meV_per_atom": 17, "magnetic_order": "none"}, "notes_on_the_results": {"notes": ["The plasma frequency is 2.58 eV along a, 1.54 along c and 1.35 along b, with a root mean square of 1.90. On their own k-mesh, these sums have 0.59 states per eV and atom at the Fermi level.", "The resistivity times λ is 16.6 × 10⁻¹⁶ Ω m² along a, 35.6 along c and 48.0 along b, with a harmonic mean of 27.5."]}, "run_times": {"this_property": ["r²SCAN single point with band energies, 13 runs (26 atoms, 126 k-points): from 59 s (bands at 50 k-points) to 5.7 min (bands at 430 k-points) on 16 vCPUs (Intel Xeon), summing to 47 min.", "BoltzTraP2, band interpolation and Boltzmann transport, 5 runs (26 atoms, 12 bands): from 3 s (50 irreducible k-points) to 19 s (1,722 irreducible k-points) on 4 vCPUs (AMD EPYC), summing to 35 s.", "Together these used 13 vCPU-hours."]}}